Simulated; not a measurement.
{"formula": "La5Al3", "space_group": "I4/mcm", "property": "magnetic ground state among collinear orders", "method": {"name": "r²SCAN", "program": "dft", "known_error": "On metals with no moment on V to Ni or in an f shell in our tests, it told rightly whether a magnet has a net moment or is an antiferromagnet in 4 of 7, gave moments to 7 of 18 that have no magnetic order, and made weak magnets' moments several times too large. Its competing phases and elements may have used any of our builds. Put on one zero, their energies agreed within 0.13 meV per atom in nine of ten, but about one magnetic run in fifty ended in another state."}, "notes": ["The moments are spins alone, and a site's is that within a sphere whose radius is about 0.4 of its atom's shortest bond.", "A label such as La1 counts that element's sites, in the structure's order."], "caution": "Some of these results are doubtful; see the notes after them.", "structure": {"cell": {"a": 12.77, "c": 5.974}, "sites": [["La", "4b", 0, 0.5, 0.25], ["La", "16k", 0.0869, 0.2202, 0], ["Al", "4a", 0, 0, 0.25], ["Al", "8h", 0.16, 0.66, 0]], "relaxed_in": "r²SCAN", "starting_structure": "a guess, made by putting other elements into another crystal's structure, and relaxing or resizing it with learned potentials"}, "values": {"magnetic_order": "ferromagnetic", "kind_of_order_is_decided_in_this_method": false, "net_moment_μB_per_formula_unit": 0.35, "magnetisation_T": 0.017, "site_moments_μB": {"La1": 0.1}, "spin_polarisation_at_fermi_level_percent": -2, "list_of_orders": [{"order": "parallel spins", "energy_meV_per_magnetic_atom": 0}, {"order": "no moments", "energy_meV_per_magnetic_atom": 15.4}]}, "ground_state": {"method": "r²SCAN", "program": "dft", "energy_above_hull_meV_per_atom": 43}, "notes_on_the_results": {"notes": ["By their coarse meshes of k-points, the list's energies can be several meV off.", "The polarisation is averaged over about 0.1 eV, and is negative since it favours the minority spin.", "The magnetic order is undecided, since a rougher run with opposed spins, which are slight within the atomic spheres, ended near or below parallel spins and wasn't followed up. The values are for the lowest of the other states. DFT often gives a metal weak moments that the real one lacks, so this one's may not be real.", "No state is clearly lower than this one, of those found from seven collinear starts. The list's distances and energies, per magnetic atom, are from rougher runs with fewer k-points, on the structure relaxed from parallel spins. With the full k-points, and relaxed only where that promised a gain, the best other state lies 13.8 meV per magnetic atom higher. One rougher run, whose opposed spins are slight within the atomic spheres, ended 0.3 meV per magnetic atom above parallel spins, and isn't counted among the other states. So parallel spins may lead by less or not at all. The atoms that count as magnetic here are 1/5 of the La."]}}